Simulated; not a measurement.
{"material": "P2₁/c Ba₂TiO₄(10-1) on Pm-3m LaAlO₃(110)", "family": "junctions of semiconductors and insulators", "design": {"substrate": "LaAlO3 Pm-3m", "film": "Ba2TiO4", "fit": 1}, "method": "One abrupt interface between two stoichiometric slabs in vacuum, at 0 K, with the film strained to the substrate. Indices are on the axes of each space group's standard setting. Each crystal was relaxed beforehand in r²SCAN+rVV10 in VASP. The learned potential PET-MAD ranked its faces and endings, and with D3 chose the arrangement, and but for magnetic metals and some other magnets set the film's thinning and inner displacements and each slab's far face, which DFT holds as they are. r²SCAN+rVV10 in our DFT code (PAW, 480 eV, dipole correction) relaxed up to 6 Å on each side of the interface, and the same atoms of each slab alone, for up to three pairs of endings. The values are those of the pair with the highest work of separation less the cost of its two cuts, which is the potential's less what the bare slabs gain in DFT. Band edges are those of the unstrained bulk crystals in HSE06, plus any spin–orbit shift from r²SCAN in VASP, lined up by the atoms' potentials in each slab's middle, and followed to the interface along any field there.", "check_against_measurements": {"summary": "The valence offsets were compared with published measurements on 103 pairs, whatever face was measured, and the conduction offsets on 40, many of them derived from measured gaps. They were 0.91 and 0.93 eV off (root mean square). Half of the valence offsets were within 0.38 eV, but 19 missed by over 1 eV, and the worst by 3.9 eV. Sorted afterwards, those with a face that is said to be made neutral by a partly filled plane, or with a warning of a field, did no better than predicting no change, and those with a gap of over 6 eV were about 1.2 eV off. The work and the dipole are unchecked. About a fifth of the library was added after this comparison: most of its magnets, ordered alloys and semimetals, every crystal of over 24 atoms, and those with Pr, Nd or a noble gas.", "properties": {"valence offset": {"bar": "missed, with a mean error in a change of 0.92 eV, against a bar of 0.35 and 1.76 for predicting no change", "least_change_taken_as_resolved": "0.95 eV"}, "conduction offset": {"bar": "missed, with a mean error in a change of 0.70 eV, against a bar of 0.35 and 1.42 for predicting no change", "least_change_taken_as_resolved": "0.95 eV"}}}, "warnings": ["Only those faces of Ba₂TiO₄ that have small cells were tried, so it may have one of lower energy.", "Nothing tests how far the two crystals would react in time, or whether this interface could be grown. Other faces, endings or oxygen contents can give very different values."], "caution": "Some of these results are doubtful; see the notes after them.", "substrate": {"formula": "LaAlO3", "space_group": "Pm-3m", "lattice_lengths_A": [3.775, 3.775, 3.775], "face": "(110)", "cells_in_the_ending": 1, "outer_planes_before_relaxing": "O, LaAlO at 1.3 Å, O₂ at 2.7 Å (the cut goes through a plane of O₂, and leaves it partly filled, with O)", "on_the_relaxed_bare_face": "each element's outermost atom lies at a depth of 0.0 Å for O, 0.9 Å for La and 1.1 Å for Al", "hse06_gap_eV": 4.87, "r2scan_rvv10_gap_without_spin_orbit_coupling_eV": 4.0, "spin_orbit_coupling_included": true, "bare_ionisation_energy_eV": 7.39, "bare_electron_affinity_eV": 2.52}, "film": {"formula": "Ba2TiO4", "space_group": "P2_1/c", "lattice_lengths_A": [6.095, 7.654, 11.82], "face": "(10-1)", "cells_in_the_ending": 1, "outer_planes_before_relaxing": "O₂, O₂ at 1.2 Å, Ba₄Ti₂ at 1.5 Å, O₂ at 1.8 Å (the cut goes through a plane of O₄, and leaves it partly filled, with O₂)", "on_the_relaxed_bare_face": "each element's outermost atom lies at a depth of 0.0 Å for O, 0.5 Å for Ba and 1.2 Å for Ti", "note": "The lattice lengths are the unstrained crystal's, and the bare levels the strained film's.", "hse06_gap_eV": 5.76, "r2scan_rvv10_gap_without_spin_orbit_coupling_eV": 4.77, "spin_orbit_coupling_included": true, "bare_ionisation_energy_eV": 6.06, "bare_electron_affinity_eV": 0.29}, "fit": "1 cell of Ba₂TiO₄(10-1) on 4 of LaAlO₃(110), with [010] along [001], in 80.6 Å² and 224 atoms; the film is strained by +1.7% and −1.4% in the plane and +0.0% along its normal", "values": {"valence_offset_eV": -0.76, "conduction_offset_eV": 0.14, "work_of_separation_J_per_m2": 1.74, "shortest_distance_across_A": 1.81, "interface_dipole_eV": -2.09, "alignment": "between types I and II, as the two conduction edges are nearly level"}, "standard_errors": {}, "definitions": {"valence_offset_eV": "The film's valence edge less the substrate's.", "conduction_offset_eV": "The film's conduction edge less the substrate's.", "work_of_separation_J_per_m2": "The energy to part the interface into two relaxed slabs, with the film still strained.", "shortest_distance_across_A": "The shortest distance between an atom of the substrate and one of the film.", "interface_dipole_eV": "How far joining raises the film's levels against the substrate's, from where a common vacuum level puts them."}, "search": ["the learned potential PET-MAD, with D3's dispersion, relaxed 32 placings, and has a work of separation of 1.85 J/m² for this one", "LaAlO₃ ends, before relaxing and in one cell of its face, in O, LaAlO at 1.3 Å, O₂ at 2.7 Å (the cut goes through a plane of O₂, and leaves it partly filled, with O)", "Ba₂TiO₄ ends, before relaxing and in one cell of its face, in O₂, O₂ at 1.2 Å, Ba₄Ti₂ at 1.5 Å, O₂ at 1.8 Å (the cut goes through a plane of O₄, and leaves it partly filled, with O₂)"], "other_endings": [], "bonding": "shortest distance across 1.81 Å (O–Al, the film's atom first); contacts within 1.17 times their covalent radii and 0.7 Å of both atoms' shortest: O–Al 2.5 per nm² at 1.81–1.88 Å, Ti–O 1.2 per nm² at 1.84 Å, O–La 6.2 per nm² at 2.37–2.77 Å, Ba–O 8.7 per nm² at 2.46–3.00 Å", "structure": {"cell_A": [[7.55, 0.0, 0.0], [0.0, 10.677, 0.0], [0.0, 0.0, 50.4]], "symbols": "O La Al O O O La Al O O O La Al O O O La Al O O O La Al O O O La Al O O O La Al O O O La Al O O O La Al O O O La Al O O O La Al O O O La Al O O O La Al O O O La Al O O O La Al O O O La Al O O O La Al O O O La Al O O O La Al O O O La Al O O O La Al O O O La Al O O O La Al O O O La Al O O O La Al O O O La Al O O O La Al O O O La Al O O O O O O Ba Ba Ti Ti Ba Ba O O O O O O O O Ba Ba Ti Ti Ba Ba O O O O O O O O Ba Ba Ti Ti Ba Ba O O O O O O O O Ba Ba Ti Ti Ba Ba O O O O O O O O Ba Ba Ti Ti Ba Ba O O O O O O O O Ba Ba Ti Ti Ba Ba O O O O", "substrate_atoms": 140, "positions_from_the_learned_potential_A": [[1.89, 4.32, 6.79], [0.0, 5.28, 7.76], [1.89, 2.82, 7.86], [0.0, 2.53, 7.69], [1.89, 1.28, 9.0], [1.89, 3.9, 9.32], [7.55, 2.65, 10.5], [1.89, 5.34, 10.47], [0.0, 5.36, 10.48], [1.89, 4.06, 11.88], [1.89, 1.38, 11.77], [0.0, 0.0, 13.15], [1.89, 2.67, 13.15], [0.0, 2.67, 13.15], [1.89, 1.33, 14.49], [1.89, 4.0, 14.49], [0.0, 2.67, 15.82], [1.89, 0.0, 15.82], [0.0, 0.0, 15.82], [1.89, 4.0, 17.15], [1.89, 1.33, 17.15], [0.0, 0.0, 18.49], [1.89, 2.67, 18.49], [0.0, 2.67, 18.49], [1.87, 1.34, 19.83], [1.89, 3.97, 19.85], [0.0, 2.67, 21.14], [1.88, 0.0, 21.15], [0.0, 10.68, 21.17], [1.95, 4.05, 22.53], [1.89, 1.36, 22.56], [7.52, 10.58, 23.82], [1.92, 2.78, 23.79], [0.0, 2.47, 23.94], [1.9, 3.84, 25.25], [1.89, 9.66, 6.79], [0.0, 10.61, 7.76], [1.89, 8.16, 7.86], [0.0, 7.87, 7.69], [1.89, 6.62, 9.0], [1.89, 9.23, 9.32], [7.55, 7.99, 10.5], [1.89, 0.0, 10.47], [0.0, 0.02, 10.48], [1.89, 9.4, 11.88], [1.89, 6.72, 11.77], [0.0, 5.34, 13.15], [1.89, 8.01, 13.15], [0.0, 8.01, 13.15], [1.89, 6.67, 14.49], [1.89, 9.34, 14.49], [0.0, 8.01, 15.82], [1.89, 5.34, 15.82], [0.0, 5.34, 15.82], [1.89, 9.34, 17.15], [1.89, 6.67, 17.15], [0.0, 5.34, 18.49], [1.89, 8.01, 18.49], [0.0, 8.01, 18.49], [1.86, 6.62, 19.77], [1.89, 9.34, 19.82], [7.55, 7.99, 21.16], [1.9, 5.35, 21.16], [0.0, 5.28, 21.18], [1.95, 9.39, 22.49], [1.87, 6.75, 22.38], [7.53, 5.41, 23.88], [1.88, 8.01, 23.82], [0.0, 8.15, 23.65], [2.01, 9.48, 25.14], [5.66, 4.32, 6.79], [3.78, 5.28, 7.76], [5.66, 2.82, 7.86], [3.78, 2.53, 7.69], [5.66, 1.28, 9.0], [5.66, 3.9, 9.32], [3.77, 2.65, 10.5], [5.66, 5.34, 10.47], [3.78, 5.36, 10.48], [5.66, 4.06, 11.88], [5.66, 1.38, 11.77], [3.77, 0.0, 13.15], [5.66, 2.67, 13.15], [3.77, 2.67, 13.15], [5.66, 1.33, 14.49], [5.66, 4.0, 14.49], [3.77, 2.67, 15.82], [5.66, 0.0, 15.82], [3.77, 0.0, 15.82], [5.66, 4.0, 17.15], [5.66, 1.33, 17.15], [3.77, 0.0, 18.49], [5.66, 2.67, 18.49], [3.77, 2.67, 18.49], [5.69, 1.4, 19.88], [5.66, 4.04, 19.77], [3.77, 2.7, 21.12], [5.67, 10.66, 21.13], [3.77, 0.07, 21.12], [5.63, 3.88, 22.37], [5.68, 1.23, 22.64], [3.78, 10.59, 23.65], [5.64, 2.76, 23.75], [3.79, 2.38, 24.02], [5.68, 3.97, 25.09], [5.66, 9.66, 6.79], [3.78, 10.61, 7.76], [5.66, 8.16, 7.86], [3.78, 7.87, 7.69], [5.66, 6.62, 9.0], [5.66, 9.23, 9.32], [3.77, 7.99, 10.5], [5.66, 0.0, 10.47], [3.78, 0.02, 10.48], [5.66, 9.4, 11.88], [5.66, 6.72, 11.77], [3.77, 5.34, 13.15], [5.66, 8.01, 13.15], [3.77, 8.01, 13.15], [5.66, 6.67, 14.49], [5.66, 9.34, 14.49], [3.77, 8.01, 15.82], [5.66, 5.34, 15.82], [3.77, 5.34, 15.82], [5.66, 9.34, 17.15], [5.66, 6.67, 17.15], [3.77, 5.34, 18.49], [5.66, 8.01, 18.49], [3.77, 8.01, 18.49], [5.69, 6.71, 19.86], [5.66, 9.42, 19.73], [3.76, 7.95, 21.17], [5.65, 5.33, 21.18], [3.78, 5.35, 21.1], [5.59, 9.24, 22.31], [5.69, 6.57, 22.59], [3.72, 5.5, 24.15], [5.67, 8.08, 23.83], [3.78, 7.93, 23.76], [5.59, 9.69, 24.83], [4.81, 0.88, 43.61], [1.13, 2.92, 43.49], [1.5, 5.8, 42.43], [0.01, 10.39, 42.89], [0.07, 7.9, 42.21], [2.3, 0.77, 42.62], [1.98, 4.05, 42.39], [5.83, 0.05, 42.39], [6.05, 3.08, 43.16], [3.88, 6.82, 41.94], [3.82, 4.03, 42.43], [5.15, 9.14, 41.83], [5.79, 1.3, 41.03], [1.57, 3.41, 40.73], [6.23, 6.4, 40.73], [2.11, 8.23, 40.67], [2.45, 0.4, 39.83], [3.75, 5.62, 39.54], [3.91, 2.81, 39.55], [1.21, 5.68, 39.38], [1.76, 9.45, 39.36], [5.51, 5.82, 39.19], [5.04, 9.54, 39.2], [0.08, 1.81, 39.16], [7.55, 9.59, 39.12], [6.27, 4.22, 38.77], [5.89, 7.01, 37.87], [2.55, 8.98, 37.78], [5.19, 1.22, 37.76], [1.84, 3.19, 37.67], [1.46, 5.93, 36.69], [0.21, 0.55, 36.47], [0.1, 8.39, 36.39], [2.71, 0.65, 36.34], [2.22, 4.32, 36.3], [6.0, 0.72, 36.2], [6.48, 4.39, 36.16], [3.87, 7.32, 36.1], [3.98, 4.48, 36.03], [5.23, 9.8, 35.8], [5.63, 1.86, 34.84], [1.41, 3.82, 34.74], [6.32, 6.74, 34.72], [2.12, 8.72, 34.63], [2.5, 0.78, 33.65], [3.75, 6.08, 33.43], [3.87, 3.24, 33.35], [1.25, 6.17, 33.29], [1.75, 9.84, 33.26], [5.52, 6.24, 33.16], [5.03, 9.91, 33.12], [0.09, 2.17, 33.06], [7.53, 10.0, 32.99], [6.28, 4.64, 32.76], [5.89, 7.38, 31.79], [2.55, 9.35, 31.69], [5.19, 1.59, 31.68], [1.84, 3.56, 31.59], [1.38, 6.2, 30.36], [0.23, 0.89, 30.39], [0.09, 8.7, 30.34], [2.68, 1.06, 30.07], [2.32, 4.61, 30.2], [6.0, 1.02, 30.16], [6.48, 4.49, 30.11], [3.86, 7.69, 30.1], [4.06, 5.03, 30.18], [5.3, 10.04, 29.97], [5.57, 2.04, 28.72], [1.84, 3.72, 28.69], [5.74, 7.68, 28.18], [1.77, 8.92, 28.21], [2.89, 0.71, 27.27], [3.87, 5.75, 26.84], [3.88, 3.16, 26.91], [1.48, 6.41, 27.36], [1.68, 10.11, 26.84], [5.55, 6.35, 26.96], [5.31, 10.04, 27.26], [0.09, 2.81, 26.78], [0.09, 0.23, 26.52], [6.7, 5.1, 27.6], [5.88, 6.84, 25.23], [1.74, 6.59, 24.94]], "relaxed_positions_A": [[1.89, 4.32, 6.79], [0.0, 5.28, 7.76], [1.89, 2.82, 7.86], [0.0, 2.53, 7.69], [1.89, 1.28, 9.0], [1.89, 3.9, 9.32], [7.55, 2.65, 10.5], [1.89, 5.34, 10.47], [0.0, 5.36, 10.48], [1.89, 4.06, 11.88], [1.89, 1.38, 11.77], [0.0, 0.0, 13.15], [1.89, 2.67, 13.15], [0.0, 2.67, 13.15], [1.89, 1.33, 14.49], [1.89, 4.0, 14.49], [0.0, 2.67, 15.82], [1.89, 0.0, 15.82], [0.0, 0.0, 15.82], [1.89, 4.0, 17.15], [1.89, 1.33, 17.15], [0.0, 0.0, 18.49], [1.89, 2.67, 18.49], [0.0, 2.67, 18.49], [1.86, 1.34, 19.84], [1.89, 3.97, 19.87], [0.0, 2.67, 21.15], [1.88, 0.0, 21.16], [0.0, 10.67, 21.19], [1.96, 4.06, 22.57], [1.88, 1.37, 22.59], [7.53, 10.59, 23.84], [1.92, 2.79, 23.82], [0.0, 2.49, 23.97], [1.9, 3.84, 25.28], [1.89, 9.66, 6.79], [0.0, 10.61, 7.76], [1.89, 8.16, 7.86], [0.0, 7.87, 7.69], [1.89, 6.62, 9.0], [1.89, 9.23, 9.32], [7.55, 7.99, 10.5], [1.89, 0.0, 10.47], [0.0, 0.02, 10.48], [1.89, 9.4, 11.88], [1.89, 6.72, 11.77], [0.0, 5.34, 13.15], [1.89, 8.01, 13.15], [0.0, 8.01, 13.15], [1.89, 6.67, 14.49], [1.89, 9.34, 14.49], [0.0, 8.01, 15.82], [1.89, 5.34, 15.82], [0.0, 5.34, 15.82], [1.89, 9.34, 17.15], [1.89, 6.67, 17.15], [0.0, 5.34, 18.49], [1.89, 8.01, 18.49], [0.0, 8.01, 18.49], [1.86, 6.63, 19.77], [1.89, 9.34, 19.84], [7.55, 7.99, 21.16], [1.9, 5.35, 21.18], [0.0, 5.27, 21.21], [1.95, 9.39, 22.51], [1.86, 6.75, 22.39], [7.53, 5.41, 23.89], [1.88, 8.02, 23.84], [0.0, 8.15, 23.67], [2.02, 9.5, 25.16], [5.66, 4.32, 6.79], [3.78, 5.28, 7.76], [5.66, 2.82, 7.86], [3.78, 2.53, 7.69], [5.66, 1.28, 9.0], [5.66, 3.9, 9.32], [3.77, 2.65, 10.5], [5.66, 5.34, 10.47], [3.78, 5.36, 10.48], [5.66, 4.06, 11.88], [5.66, 1.38, 11.77], [3.77, 0.0, 13.15], [5.66, 2.67, 13.15], [3.77, 2.67, 13.15], [5.66, 1.33, 14.49], [5.66, 4.0, 14.49], [3.77, 2.67, 15.82], [5.66, 0.0, 15.82], [3.77, 0.0, 15.82], [5.66, 4.0, 17.15], [5.66, 1.33, 17.15], [3.77, 0.0, 18.49], [5.66, 2.67, 18.49], [3.77, 2.67, 18.49], [5.69, 1.41, 19.9], [5.66, 4.05, 19.78], [3.77, 2.7, 21.13], [5.67, 10.66, 21.14], [3.77, 0.08, 21.13], [5.62, 3.88, 22.39], [5.69, 1.24, 22.66], [3.78, 10.59, 23.67], [5.64, 2.77, 23.77], [3.79, 2.38, 24.05], [5.67, 3.98, 25.1], [5.66, 9.66, 6.79], [3.78, 10.61, 7.76], [5.66, 8.16, 7.86], [3.78, 7.87, 7.69], [5.66, 6.62, 9.0], [5.66, 9.23, 9.32], [3.77, 7.99, 10.5], [5.66, 0.0, 10.47], [3.78, 0.02, 10.48], [5.66, 9.4, 11.88], [5.66, 6.72, 11.77], [3.77, 5.34, 13.15], [5.66, 8.01, 13.15], [3.77, 8.01, 13.15], [5.66, 6.67, 14.49], [5.66, 9.34, 14.49], [3.77, 8.01, 15.82], [5.66, 5.34, 15.82], [3.77, 5.34, 15.82], [5.66, 9.34, 17.15], [5.66, 6.67, 17.15], [3.77, 5.34, 18.49], [5.66, 8.01, 18.49], [3.77, 8.01, 18.49], [5.69, 6.72, 19.88], [5.66, 9.43, 19.74], [3.77, 7.95, 21.18], [5.65, 5.33, 21.19], [3.78, 5.36, 21.12], [5.59, 9.24, 22.33], [5.69, 6.57, 22.61], [3.73, 5.51, 24.16], [5.67, 8.08, 23.86], [3.78, 7.93, 23.78], [5.59, 9.69, 24.86], [4.8, 0.87, 43.62], [1.12, 2.91, 43.5], [1.5, 5.79, 42.44], [0.01, 10.38, 42.9], [0.07, 7.89, 42.22], [2.3, 0.76, 42.63], [1.98, 4.04, 42.4], [5.83, 0.04, 42.4], [6.05, 3.07, 43.17], [3.88, 6.81, 41.95], [3.82, 4.02, 42.44], [5.15, 9.13, 41.84], [5.79, 1.29, 41.04], [1.57, 3.4, 40.74], [6.23, 6.39, 40.74], [2.11, 8.22, 40.68], [2.45, 0.39, 39.84], [3.75, 5.61, 39.55], [3.91, 2.81, 39.56], [1.21, 5.67, 39.39], [1.76, 9.44, 39.37], [5.51, 5.81, 39.2], [5.03, 9.53, 39.21], [0.08, 1.8, 39.17], [7.55, 9.58, 39.13], [6.26, 4.21, 38.78], [5.89, 7.0, 37.88], [2.55, 8.97, 37.79], [5.19, 1.21, 37.77], [1.84, 3.18, 37.68], [1.46, 5.92, 36.7], [0.21, 0.54, 36.48], [0.1, 8.38, 36.4], [2.71, 0.64, 36.35], [2.21, 4.31, 36.31], [5.99, 0.71, 36.21], [6.48, 4.38, 36.17], [3.87, 7.32, 36.11], [3.98, 4.47, 36.04], [5.23, 9.79, 35.81], [5.63, 1.86, 34.85], [1.41, 3.82, 34.75], [6.32, 6.73, 34.73], [2.12, 8.71, 34.64], [2.5, 0.77, 33.66], [3.75, 6.07, 33.44], [3.87, 3.23, 33.36], [1.25, 6.16, 33.3], [1.75, 9.83, 33.27], [5.52, 6.24, 33.17], [5.03, 9.9, 33.13], [0.09, 2.16, 33.07], [7.53, 9.99, 33.0], [6.28, 4.63, 32.77], [5.89, 7.37, 31.8], [2.55, 9.34, 31.7], [5.19, 1.58, 31.69], [1.84, 3.55, 31.6], [1.39, 6.19, 30.38], [0.23, 0.89, 30.42], [0.1, 8.69, 30.33], [2.67, 1.08, 30.06], [2.31, 4.6, 30.21], [6.0, 1.01, 30.18], [6.49, 4.46, 30.12], [3.87, 7.68, 30.1], [4.06, 5.0, 30.22], [5.3, 10.02, 30.0], [5.56, 2.02, 28.73], [1.83, 3.72, 28.7], [5.78, 7.69, 28.21], [1.8, 8.92, 28.24], [2.88, 0.73, 27.29], [3.86, 5.79, 26.92], [3.88, 3.18, 26.94], [1.46, 6.41, 27.38], [1.68, 10.13, 26.86], [5.56, 6.35, 27.0], [5.3, 10.03, 27.28], [0.09, 2.82, 26.8], [0.08, 0.22, 26.57], [6.69, 5.09, 27.63], [5.89, 6.84, 25.26], [1.74, 6.59, 24.96]], "largest_force_eV_per_A": 0.008}, "notes_on_the_results": {"warnings": ["LaAlO₃'s bare levels, and so the dipole, are those of its partly filled plane, and may be far from a real surface's. So may the line-up, where the crystals hardly bond.", "Ba₂TiO₄'s bare levels, and so the dipole, are those of its partly filled plane, and may be far from a real surface's. So may the line-up, where the crystals hardly bond.", "The joined cell has rearranged, moving an atom of O in Ba₂TiO₄ by 3.3 Å, and another search could end elsewhere.", "The crystals have begun to react or mix, and the values include that. These atoms have lost at least half of their shortest bonds to their own crystal, and are bonded to the other: 1 O of Ba₂TiO₄ (from Ti to Al).", "Alone, the slab of Ba₂TiO₄ has rearranged, moving an atom of Ba by 1.3 Å. Its bare levels are that slab's, and the work is measured against it."]}, "run_times": ["structure search with the learned potential PET-MAD and D3 (224 atoms): 992 s on 16 vCPUs (AMD EPYC).", "r²SCAN+rVV10 potentials and edges of a bulk crystal in our DFT code, 2 runs (5 to 28 atoms): 4 to 15 s each on 16 vCPUs (AMD EPYC).", "HSE06 band edges of a bulk crystal in our DFT code (5 atoms): 5 s on 16 vCPUs (AMD EPYC).", "HSE06 band edges of a bulk crystal in our DFT code (28 atoms): 9 s on 60 vCPUs (AMD EPYC).", "r²SCAN+rVV10 relaxation of a slab in our DFT code, 3 runs (84 to 224 atoms): 68 to 509 s each on 16 vCPUs (Intel Xeon).", "r²SCAN+rVV10 single point of a slab in our DFT code, 3 runs (84 to 224 atoms): 60 to 278 s each on 16 vCPUs (Intel Xeon)."]}